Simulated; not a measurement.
{"formula": "Ca2Au7Zn12", "space_group": "P-6", "property": "plasma frequency and Fermi velocity", "method": {"name": "r²SCAN", "program": "The DFT code and BoltzTraP2 26.3.1", "known_error": "In our tests on 28 metals, its plasma frequencies missed the measured ones by 13% in the median and were mostly too high, most of all in the magnets Fe and FeSn, at 1.7 and 2.6 times the measured."}, "notes": ["BoltzTraP2 interpolated the bands from 3648 irreducible k-points. The sums over the Fermi surface are at 300 K, without spin–orbit coupling. The plasma frequency is Drude's, unscreened. All electrons are taken to have one mean free path λ, which isn't calculated. Correlations that make electrons heavier are left out."], "caution": "The crystal's structure or ground state is in some doubt; see the notes after the results.", "structure": {"cell": {"a": 10.101, "c": 4.156}, "sites": [["Ca", "1a", 0, 0, 0], ["Ca", "1d", "1/3", "2/3", 0.5], ["Au", "1e", "2/3", "1/3", 0], ["Au", "3j", 0.0343, 0.4784, 0], ["Au", "3k", 0.2387, 0.231, 0.5], ["Zn", "3j", 0.1563, 0.7731, 0], ["Zn", "3j", 0.3722, 0.1916, 0], ["Zn", "3k", 0.0154, 0.2907, 0.5], ["Zn", "3k", 0.5474, 0.407, 0.5]], "relaxed_in": "r²SCAN", "starting_structure": "a guess, made by putting other elements into another crystal's structure, and relaxing or resizing it with learned potentials"}, "values": {"plasma_frequency_eV": 4.76, "rms_fermi_velocity_1e5_m_per_s": 6.63, "resistivity_times_mean_free_path_1e-16_ohm_m2": 15.6, "lowest_plasma_frequency_eV": 4.22, "highest_plasma_frequency_eV": 5.7, "resistivity_times_mean_free_path_along_best_axis_1e-16_ohm_m2": 11.0, "resistivity_times_mean_free_path_along_worst_axis_1e-16_ohm_m2": 19.7}, "ground_state": {"method": "r²SCAN", "program": "dft", "energy_above_hull_meV_per_atom": 0, "magnetic_order": "none"}, "notes_on_the_results": {"notes": ["The plasma frequency is 4.22 eV in the ab plane and 5.70 along c, with a root mean square of 4.76. On their own k-mesh, these sums have 0.35 states per eV and atom at the Fermi level.", "The resistivity times λ is 19.7 × 10⁻¹⁶ Ω m² in the ab plane and 11.0 along c, with a harmonic mean of 15.6.", "The remaining notes are on the crystal's structure and ground state.", "Learned potentials relaxed some other structures of this formula and put them higher, and DFT didn't calculate them, so one may still be lower."]}, "run_times": {"this_property": ["r²SCAN single point with band energies, 16 runs (21 atoms, 160 k-points): from 17 s (bands at 30 k-points) to 5.8 min (bands at 730 k-points) on 16 vCPUs, summing to 50 min.", "BoltzTraP2, band interpolation and Boltzmann transport, 5 runs (21 atoms, 10 bands): from 5 s (180 irreducible k-points) to 17 s (1,288 irreducible k-points) on 4 vCPUs (AMD EPYC), summing to 45 s.", "BoltzTraP2, band interpolation and Boltzmann transport (21 atoms, 10 bands, 3,648 irreducible k-points): 59 s on 32 vCPUs (AMD EPYC).", "Together these used 14 vCPU-hours."]}}